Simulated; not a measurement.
{"material": "Cmcm BaPd(010) on P4₂/nmc ZrO₂(001)", "family": "metals on semiconductors and insulators", "design": {"substrate": "ZrO2 P4_2/nmc", "film": "BaPd", "fit": 1}, "method": "One abrupt interface between two stoichiometric slabs in vacuum, at 0 K, with the film strained to the substrate. Indices are on the axes of each space group's standard setting. Each crystal was relaxed beforehand in r²SCAN+rVV10 in VASP. The learned potential PET-MAD ranked its faces and endings, and with D3 chose the arrangement, and but for magnetic metals and some other magnets set the film's thinning and inner displacements and each slab's far face, which DFT holds as they are. r²SCAN+rVV10 in our DFT code (PAW, 480 eV, dipole correction) relaxed up to 6 Å on each side of the interface, and the same atoms of each slab alone, for up to three pairs of endings. The values are those of the pair with the highest work of separation less the cost of its two cuts, which is the potential's less what the bare slabs gain in DFT. Band edges are those of the unstrained bulk crystals in HSE06, plus any spin–orbit shift from r²SCAN in VASP, lined up by the atoms' potentials in each slab's middle, and followed to the interface along any field there.", "check_against_measurements": {"summary": "The barriers were compared with published measurements on 249 pairs, whatever face was measured and with a pair's two barriers related by its measured gap, and were 0.45 eV off for electrons and 0.53 for holes (root mean square), with the largest misses on wide gaps. Their differences between two substrates under one metal beat predicting none, though for electrons only narrowly without the gaps of over 5 eV, but those between two metals on one substrate didn't: they were 0.44 eV off against 0.38, though 70% of those measured at 0.2 eV or more had the right sign. The works were compared with those of 62 pairs, mostly from liquid drops on ceramics or glass and then raised by 28% (the median by which the solid metals' calculated surface energies exceed their liquids' measured surface tensions), and were 0.76 J/m² too high on average, most of all on nitrides, SiC and diamond, and their differences were worse than predicting none (1.04 against 0.54 J/m²). The dipole is unchecked. Where two metals' barriers were calculated to differ by 0.65 eV or more, the measured difference was typically a third of that, so a ranking of metals is the calculation's, and may not hold in real contacts. The 25 electron barriers that were calculated at 0.6 eV or less, with 1.5 eV or more for holes, were 0.5 eV too low on average. About a fifth of the library was added after this comparison: most of its magnets, ordered alloys and semimetals, every crystal of over 24 atoms, and those with Pr, Nd or a noble gas. Eleven electron barriers with those metals, seven of them Cr's, were then 0.77 eV off, or 0.43 without Cr on BN, which was 2.2 eV too low. Three more were stopped unfinished.", "properties": {"electron barrier": {"bar": "missed, with an error in a change of substrate of 0.63 eV, against a bar of 0.40 and 1.31 for predicting no change", "least_change_taken_as_resolved": "0.65 eV"}, "hole barrier": {"bar": "missed, with an error in a change of substrate of 0.80 eV, against a bar of 0.40 and 1.71 for predicting no change", "least_change_taken_as_resolved": "0.8 eV"}}, "failed": {"a barrier's change between two metals on one substrate": "an error of 0.44 eV, against a bar of 0.40 and 0.38 for predicting no change", "work of separation": "an error in a change of 1.04 J/m², against a bar of 0.45 and 0.54 for predicting no change"}}, "known_limit": "Against measurements of liquid metals on crystals with a gap, this method's works of separation did worse than predicting no change. They are those of ideal, clean faces, and can be many times the measured ones, above all on diamond, SiC and nitrides.", "warnings": ["Nothing tests how far the two crystals would react in time, or whether this interface could be grown. Other faces, endings or oxygen contents can give very different values."], "substrate": {"formula": "ZrO2", "space_group": "P4_2/nmc", "lattice_lengths_A": [3.596, 3.596, 5.201], "face": "(001)", "cells_in_the_ending": 1, "outer_planes_before_relaxing": "O, Zr at 1.0 Å, O at 2.1 Å, O at 2.6 Å", "on_the_relaxed_bare_face": "each element's outermost atom lies at a depth of 0.0 Å for O and 0.9 Å for Zr", "hse06_gap_eV": 5.69, "r2scan_rvv10_gap_without_spin_orbit_coupling_eV": 4.58, "spin_orbit_coupling_included": true, "bare_ionisation_energy_eV": 8.88, "bare_electron_affinity_eV": 3.19}, "film": {"formula": "BaPd", "space_group": "Cmcm", "lattice_lengths_A": [4.395, 11.812, 4.611], "face": "(010)", "cells_in_the_ending": 1, "outer_planes_before_relaxing": "Ba, Pd at 0.8 Å, Pd at 2.5 Å", "on_the_relaxed_bare_face": "each element's outermost atom lies at a depth of 0.0 Å for Ba and 1.0 Å for Pd", "note": "The lattice lengths are the unstrained crystal's, and the bare levels the strained film's.", "bare_work_function_eV": 2.2}, "fit": "5 cells of BaPd(010) on 8 of ZrO₂(001), with [10-2] along [110], in 103.4 Å² and 208 atoms; the film is strained by +3.5% and −1.4% in the plane and −1.2% along its normal", "values": {"electron_barrier_eV": 0.67, "hole_barrier_eV": 5.02, "work_of_separation_J_per_m2": 0.73, "shortest_distance_across_A": 2.56, "interface_dipole_eV": -1.67}, "standard_errors": {}, "definitions": {"electron_barrier_eV": "The substrate's conduction edge less the Fermi level.", "hole_barrier_eV": "The Fermi level less the substrate's valence edge.", "work_of_separation_J_per_m2": "The energy to part the interface into two relaxed slabs, with the film still strained.", "shortest_distance_across_A": "The shortest distance between an atom of the substrate and one of the film.", "interface_dipole_eV": "How far joining raises the film's levels against the substrate's, from where a common vacuum level puts them."}, "search": ["the learned potential PET-MAD, with D3's dispersion, relaxed 32 placings, and has a work of separation of 1.06 J/m² for this one", "ZrO₂ ends, before relaxing and in one cell of its face, in O, Zr at 1.0 Å, O at 2.1 Å, O at 2.6 Å", "BaPd ends, before relaxing and in one cell of its face, in Ba, Pd at 0.8 Å, Pd at 2.5 Å"], "other_endings": [], "bonding": "shortest distance across 2.56 Å (Ba–O, the film's atom first); contacts within 1.17 times their covalent radii and 0.7 Å of both atoms' shortest: Ba–O 7.7 per nm² at 2.56–3.23 Å, Pd–Zr 1.0 per nm² at 3.06 Å", "structure": {"cell_A": [[7.192, 7.192, 0.0], [-7.192, 7.192, 0.0], [0.0, 0.0, 43.2]], "symbols": "O Zr O O Zr O O Zr O O Zr O O Zr O O Zr O O Zr O O Zr O O Zr O O Zr O O Zr O O Zr O O Zr O O Zr O O Zr O O Zr O O Zr O O Zr O O Zr O O Zr O O Zr O O Zr O O Zr O O Zr O O Zr O O Zr O O Zr O O Zr O O Zr O O Zr O O Zr O O Zr O O Zr O O Zr O O Zr O O Zr O O Zr O O Zr O O Zr O O Zr O O Zr O O Zr O O Zr O O Zr O O Zr O O Zr O O Zr O O Zr O O Zr O O Zr O O Zr O O Zr O O Zr O O Zr O O Zr O O Zr O Ba Pd Pd Ba Ba Pd Pd Ba Ba Pd Pd Ba Ba Pd Pd Ba Ba Pd Pd Ba Ba Pd Pd Ba Ba Pd Pd Ba Ba Pd Pd Ba Ba Pd Pd Ba Ba Pd Pd Ba", "substrate_atoms": 168, "positions_from_the_learned_potential_A": [[-1.82, 3.6, 6.97], [-1.81, 5.4, 7.92], [-3.61, 5.4, 8.86], [-1.81, 3.6, 9.59], [3.58, 10.79, 10.56], [-3.6, 5.4, 11.56], [-1.8, 3.6, 12.17], [-1.8, 5.39, 13.18], [-3.6, 5.39, 14.22], [-1.8, 3.6, 14.74], [-3.6, 3.6, 15.78], [-3.6, 5.39, 16.82], [-1.8, 3.6, 17.34], [-1.8, 5.39, 18.38], [-3.59, 5.45, 19.45], [-1.83, 3.65, 20.02], [-3.61, 3.62, 20.97], [-3.99, 5.42, 21.97], [-2.16, 3.68, 22.81], [-1.82, 5.44, 23.68], [-3.82, 5.49, 24.63], [-1.82, 7.2, 6.97], [-1.81, 9.0, 7.92], [-3.61, 9.0, 8.86], [-1.81, 7.2, 9.59], [-3.61, 7.19, 10.56], [-3.6, 8.99, 11.56], [-1.8, 7.19, 12.17], [-1.8, 8.99, 13.18], [-3.6, 8.99, 14.22], [-1.8, 7.19, 14.74], [-3.6, 7.19, 15.78], [-3.6, 8.99, 16.82], [-1.8, 7.19, 17.34], [-1.8, 8.99, 18.38], [-3.59, 9.05, 19.47], [-1.82, 7.25, 20.04], [-3.61, 7.2, 20.98], [-3.9, 9.02, 22.06], [-2.22, 7.22, 22.85], [-2.31, 9.01, 23.71], [-4.11, 9.17, 24.69], [-5.41, 7.2, 6.97], [1.78, 1.8, 7.92], [-0.02, 1.81, 8.86], [-5.41, 7.2, 9.59], [7.17, 7.19, 10.56], [-0.01, 1.8, 11.56], [-5.4, 7.19, 12.17], [1.8, 1.8, 13.18], [-0.0, 1.8, 14.22], [-5.39, 7.19, 14.74], [0.0, 0.0, 15.78], [-0.0, 1.8, 16.82], [-5.39, 7.19, 17.34], [1.8, 1.8, 18.38], [-0.0, 1.84, 19.46], [-5.41, 7.27, 20.02], [-0.01, 0.02, 20.94], [-0.27, 1.88, 22.0], [-5.79, 7.22, 22.73], [1.4, 1.86, 23.51], [-0.3, 1.93, 24.66], [1.78, 3.6, 6.97], [1.78, 5.4, 7.92], [-0.02, 5.4, 8.86], [1.78, 3.6, 9.59], [-0.02, 3.6, 10.56], [-0.01, 5.4, 11.56], [1.8, 3.6, 12.17], [1.8, 5.39, 13.18], [-0.0, 5.39, 14.22], [1.8, 3.6, 14.74], [-0.0, 3.6, 15.78], [-0.0, 5.39, 16.82], [1.8, 3.6, 17.34], [1.8, 5.39, 18.38], [0.0, 5.43, 19.47], [1.78, 3.65, 20.02], [-0.01, 3.68, 20.95], [-0.44, 5.46, 22.01], [1.46, 3.73, 22.74], [1.89, 5.42, 23.72], [-0.03, 5.53, 24.67], [1.78, 7.2, 6.97], [1.78, 9.0, 7.92], [-0.02, 9.0, 8.86], [1.78, 7.2, 9.59], [-0.02, 7.19, 10.56], [-0.01, 8.99, 11.56], [1.8, 7.19, 12.17], [1.8, 8.99, 13.18], [-0.0, 8.99, 14.22], [1.8, 7.19, 14.74], [-0.0, 7.19, 15.78], [-0.0, 8.99, 16.82], [1.8, 7.19, 17.34], [1.8, 8.99, 18.38], [0.0, 9.01, 19.47], [1.79, 7.2, 20.02], [0.01, 7.19, 20.97], [-0.12, 8.94, 22.06], [1.6, 7.16, 22.8], [1.39, 8.96, 23.7], [-0.43, 8.89, 24.69], [1.78, 10.8, 6.97], [1.78, 12.59, 7.92], [-0.02, 12.6, 8.86], [1.78, 10.8, 9.59], [-0.02, 10.79, 10.56], [-0.01, 12.59, 11.56], [1.8, 10.79, 12.17], [1.8, 12.59, 13.18], [-0.0, 12.59, 14.22], [1.8, 10.79, 14.74], [-0.0, 10.79, 15.78], [-0.0, 12.59, 16.82], [1.8, 10.79, 17.34], [1.8, 12.59, 18.38], [0.01, 12.66, 19.45], [1.77, 10.82, 20.02], [0.0, 10.72, 20.98], [-0.19, 12.54, 21.99], [1.54, 10.72, 22.79], [1.66, 12.59, 23.53], [-0.15, 12.5, 24.66], [-1.82, 10.8, 6.97], [5.38, 5.4, 7.92], [3.58, 5.4, 8.86], [-1.81, 10.8, 9.59], [3.58, 3.6, 10.56], [3.59, 5.4, 11.56], [-1.8, 10.79, 12.17], [5.39, 5.39, 13.18], [3.6, 5.39, 14.22], [-1.8, 10.79, 14.74], [3.6, 3.6, 15.78], [3.6, 5.39, 16.82], [-1.8, 10.79, 17.34], [5.39, 5.39, 18.38], [3.6, 5.4, 19.47], [-1.79, 10.82, 20.01], [-3.58, 10.8, 20.95], [3.42, 5.4, 22.06], [-2.03, 10.71, 22.7], [5.37, 5.37, 23.49], [3.69, 5.32, 24.69], [5.38, 7.2, 6.97], [5.38, 9.0, 7.92], [3.58, 9.0, 8.86], [5.38, 7.2, 9.59], [3.58, 7.19, 10.56], [3.59, 8.99, 11.56], [5.39, 7.19, 12.17], [5.39, 8.99, 13.18], [3.6, 8.99, 14.22], [5.39, 7.19, 14.74], [3.6, 7.19, 15.78], [3.6, 8.99, 16.82], [5.39, 7.19, 17.34], [5.39, 8.99, 18.38], [3.59, 9.03, 19.45], [5.37, 7.23, 19.99], [3.61, 7.21, 20.96], [3.47, 8.99, 21.99], [5.23, 7.2, 22.68], [5.1, 9.01, 23.54], [3.35, 8.88, 24.62], [2.63, 5.73, 36.23], [-0.25, 7.17, 35.23], [1.91, 7.89, 33.75], [0.47, 5.01, 32.93], [1.87, 7.87, 30.41], [0.44, 4.98, 29.61], [2.55, 5.76, 28.14], [1.07, 2.79, 27.09], [-1.69, 4.29, 36.23], [-4.57, 5.73, 35.23], [-2.41, 6.45, 33.75], [3.34, 10.77, 32.93], [-2.36, 6.48, 30.41], [3.34, 10.77, 29.68], [-1.73, 4.31, 28.16], [3.97, 8.6, 27.18], [1.19, 10.05, 36.23], [-1.69, 11.48, 35.23], [0.47, 12.21, 33.75], [-0.97, 9.33, 32.93], [0.49, 12.18, 30.46], [-0.94, 9.38, 29.6], [1.23, 10.04, 28.14], [-0.24, 7.18, 26.99], [-3.13, 8.61, 36.23], [1.19, 2.85, 35.23], [3.35, 3.58, 33.75], [-5.29, 7.89, 32.93], [3.35, 3.58, 30.37], [-5.2, 7.95, 29.64], [-3.05, 8.59, 28.15], [-4.46, 5.73, 27.19], [6.94, 7.17, 36.23], [4.06, 8.61, 35.23], [-0.97, 2.14, 33.75], [4.78, 6.45, 32.93], [-0.99, 2.17, 30.46], [4.7, 6.4, 29.64], [6.94, 7.18, 28.44], [-1.57, 11.58, 27.08]], "relaxed_positions_A": [[-1.82, 3.6, 6.97], [-1.81, 5.4, 7.92], [-3.61, 5.4, 8.86], [-1.81, 3.6, 9.59], [3.58, 10.79, 10.56], [-3.6, 5.4, 11.56], [-1.8, 3.6, 12.17], [-1.8, 5.39, 13.18], [-3.6, 5.39, 14.22], [-1.8, 3.6, 14.74], [-3.6, 3.6, 15.78], [-3.6, 5.39, 16.82], [-1.8, 3.6, 17.34], [-1.8, 5.39, 18.38], [-3.58, 5.39, 19.4], [-1.78, 3.6, 19.98], [-3.58, 3.54, 20.96], [-3.8, 5.36, 21.94], [-1.96, 3.61, 22.68], [-1.94, 5.42, 23.62], [-3.8, 5.4, 24.62], [-1.82, 7.2, 6.97], [-1.81, 9.0, 7.92], [-3.61, 9.0, 8.86], [-1.81, 7.2, 9.59], [-3.61, 7.19, 10.56], [-3.6, 8.99, 11.56], [-1.8, 7.19, 12.17], [-1.8, 8.99, 13.18], [-3.6, 8.99, 14.22], [-1.8, 7.19, 14.74], [-3.6, 7.19, 15.78], [-3.6, 8.99, 16.82], [-1.8, 7.19, 17.34], [-1.8, 8.99, 18.38], [-3.59, 9.09, 19.4], [-1.86, 7.27, 20.02], [-3.65, 7.21, 21.05], [-3.88, 9.11, 22.01], [-2.28, 7.28, 22.84], [-2.29, 9.03, 23.75], [-4.08, 9.26, 24.69], [-5.41, 7.2, 6.97], [1.78, 1.8, 7.92], [-0.02, 1.81, 8.86], [-5.41, 7.2, 9.59], [7.17, 7.19, 10.56], [-0.01, 1.8, 11.56], [-5.4, 7.19, 12.17], [1.8, 1.8, 13.18], [0.0, 1.8, 14.22], [-5.39, 7.19, 14.74], [0.0, 0.0, 15.78], [0.0, 1.8, 16.82], [-5.39, 7.19, 17.34], [1.8, 1.8, 18.38], [-0.0, 1.71, 19.37], [-5.36, 7.24, 19.97], [-0.01, 0.02, 20.93], [-0.07, 1.88, 21.91], [-5.57, 7.21, 22.63], [1.5, 1.93, 23.45], [-0.19, 1.84, 24.61], [1.78, 3.6, 6.97], [1.78, 5.4, 7.92], [-0.02, 5.4, 8.86], [1.78, 3.6, 9.59], [-0.02, 3.6, 10.56], [-0.01, 5.4, 11.56], [1.8, 3.6, 12.17], [1.8, 5.39, 13.18], [0.0, 5.39, 14.22], [1.8, 3.6, 14.74], [0.0, 3.6, 15.78], [0.0, 5.39, 16.82], [1.8, 3.6, 17.34], [1.8, 5.39, 18.38], [-0.0, 5.45, 19.41], [1.75, 3.66, 20.06], [-0.02, 3.76, 21.09], [-0.52, 5.55, 21.93], [1.42, 3.88, 22.9], [1.91, 5.48, 24.3], [-0.27, 5.5, 24.66], [1.78, 7.2, 6.97], [1.78, 9.0, 7.92], [-0.02, 9.0, 8.86], [1.78, 7.2, 9.59], [-0.02, 7.19, 10.56], [-0.01, 8.99, 11.56], [1.8, 7.19, 12.17], [1.8, 8.99, 13.18], [0.0, 8.99, 14.22], [1.8, 7.19, 14.74], [0.0, 7.19, 15.78], [0.0, 8.99, 16.82], [1.8, 7.19, 17.34], [1.8, 8.99, 18.38], [0.01, 8.94, 19.43], [1.84, 7.15, 20.0], [0.01, 7.17, 20.91], [0.08, 8.8, 22.06], [1.86, 6.99, 22.87], [1.45, 8.75, 23.8], [-0.5, 8.9, 24.67], [1.78, 10.8, 6.97], [1.78, 12.59, 7.92], [-0.02, 12.6, 8.86], [1.78, 10.8, 9.59], [-0.02, 10.79, 10.56], [-0.01, 12.59, 11.56], [1.8, 10.79, 12.17], [1.8, 12.59, 13.18], [0.0, 12.59, 14.22], [1.8, 10.79, 14.74], [0.0, 10.79, 15.78], [0.0, 12.59, 16.82], [1.8, 10.79, 17.34], [1.8, 12.59, 18.38], [0.0, 12.74, 19.35], [1.76, 10.8, 20.0], [0.04, 10.61, 21.09], [-0.0, 12.51, 21.91], [1.69, 10.62, 22.76], [1.72, 12.51, 23.46], [0.02, 12.44, 24.61], [-1.82, 10.8, 6.97], [5.38, 5.4, 7.92], [3.58, 5.4, 8.86], [-1.81, 10.8, 9.59], [3.58, 3.6, 10.56], [3.59, 5.4, 11.56], [-1.8, 10.79, 12.17], [5.39, 5.39, 13.18], [3.6, 5.39, 14.22], [-1.8, 10.79, 14.74], [3.6, 3.6, 15.78], [3.6, 5.39, 16.82], [-1.8, 10.79, 17.34], [5.39, 5.39, 18.38], [3.6, 5.32, 19.39], [-1.71, 10.79, 19.96], [-3.53, 10.82, 20.91], [3.8, 5.33, 21.97], [-1.76, 10.63, 22.61], [5.53, 5.33, 23.44], [3.98, 5.24, 24.68], [5.38, 7.2, 6.97], [5.38, 9.0, 7.92], [3.58, 9.0, 8.86], [5.38, 7.2, 9.59], [3.58, 7.19, 10.56], [3.59, 8.99, 11.56], [5.39, 7.19, 12.17], [5.39, 8.99, 13.18], [3.6, 8.99, 14.22], [5.39, 7.19, 14.74], [3.6, 7.19, 15.78], [3.6, 8.99, 16.82], [5.39, 7.19, 17.34], [5.39, 8.99, 18.38], [3.58, 9.07, 19.38], [5.33, 7.2, 19.97], [3.61, 7.11, 21.06], [3.66, 8.93, 21.93], [5.48, 7.18, 22.64], [5.22, 8.99, 23.54], [3.52, 8.94, 24.56], [2.39, 5.44, 36.19], [-0.48, 6.88, 35.19], [1.68, 7.6, 33.71], [0.23, 4.72, 32.89], [1.63, 7.59, 30.3], [0.46, 4.81, 29.39], [2.23, 5.41, 27.35], [0.89, 2.47, 27.0], [-1.92, 4.0, 36.19], [-4.8, 5.44, 35.19], [-2.64, 6.16, 33.71], [3.11, 10.48, 32.89], [-2.56, 6.19, 30.35], [3.12, 10.48, 29.64], [-1.86, 4.01, 28.26], [3.73, 8.31, 27.04], [0.95, 9.76, 36.19], [-1.92, 11.19, 35.19], [0.24, 11.92, 33.71], [-1.2, 9.04, 32.89], [0.22, 11.89, 30.4], [-1.16, 9.11, 29.55], [1.01, 9.81, 28.09], [-0.43, 7.02, 26.85], [-3.36, 8.32, 36.19], [0.95, 2.56, 35.19], [3.11, 3.29, 33.71], [-5.52, 7.6, 32.89], [3.09, 3.27, 30.28], [-5.5, 7.58, 29.51], [-3.29, 8.29, 28.14], [-4.72, 5.4, 27.09], [6.71, 6.88, 36.19], [3.83, 8.32, 35.19], [-1.2, 1.85, 33.71], [4.55, 6.16, 32.89], [-1.22, 1.87, 30.38], [4.18, 6.02, 29.33], [6.56, 6.83, 28.4], [-1.87, 11.32, 26.88]], "largest_force_eV_per_A": 0.033}, "run_times": ["structure search with the learned potential PET-MAD and D3 (208 atoms): 406 s on 16 vCPUs (Intel Xeon).", "r²SCAN+rVV10 potentials and edges of a bulk crystal in our DFT code (6 atoms): 4 s on 16 vCPUs (AMD EPYC).", "HSE06 band edges of a bulk crystal in our DFT code (6 atoms): 6 s on 16 vCPUs (AMD EPYC).", "r²SCAN+rVV10 relaxation of a slab in our DFT code, 3 runs (168 to 208 atoms): 151 to 3,753 s each on 16 vCPUs (AMD EPYC, Intel Xeon).", "r²SCAN+rVV10 single point of a slab in our DFT code (208 atoms): 374 s on 60 vCPUs (Intel Xeon).", "r²SCAN+rVV10 single point of a slab in our DFT code (168 atoms): 254 s on 16 vCPUs (AMD EPYC).", "r²SCAN+rVV10 relaxation of a slab in our DFT code (40 atoms): 107 s on 16 vCPUs (AMD EPYC).", "r²SCAN+rVV10 single point of a slab in our DFT code (40 atoms): 228 s on 16 vCPUs (Intel Xeon)."]}